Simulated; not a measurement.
{"film": "amorphous In–Zn oxide (In:Zn = 2:1)", "defect": "one added O", "series": "Added O atoms in amorphous In–Zn oxide (In:Zn = 2:1), from site to site", "method": "Plane-wave PAW DFT in our DFT code, at the one k-point (¼, ¼, ¼) and at the film's own fixed lattice. r²SCAN found the structures, with the middle of a smooth cutoff at 330 eV in the searches and then at 540 eV. HSE06, DD-PBE0 and HISS are single points at those structures, at 510 eV. DD-PBE0 has 1/ε∞ = 0.246 of exact exchange, by the film's calculated ε∞, and HISS is a double range-separated hybrid. An even number of electrons was relaxed without spin, and then tested for a lower magnetic state in r²SCAN, but in the hybrids only at a peroxide's saddles with a narrow gap. \"HSE06, relaxed\" is no single point, but has each structure converged again in HSE06. At each charge DFT relaxed starting structures about the site. Where a first round of those gave a form of the wanted sort, with an even number of electrons, a learned potential proposed more. The lowest form of that sort was taken, which needn't be the lowest in the cell. Where hops were searched, it then settled, step by step, into any lower minimum that it reaches with its charge kept, either over less than 0.2 eV or, if that minimum is no hop away, by a way no higher than its lowest hop. The film wasn't annealed about it. At −2 the added O is an oxide ion like the rest, and is taken to be the one that is left over when all O are matched to the perfect film's sites by the least movement. At 0 two O are bonded, as a peroxide. The first starts lay within about 3.5 Å of the chosen O, and were followed wherever they relaxed to. The charge −1, which has one hole within 4.2 Å of the added O, was searched from their forms. A single hole counts as trapped if two atoms have at least 0.45 of its spin in r²SCAN, by Hirshfeld's moments. r²SCAN tends to spread a hole, and to distort the film too little about it. It may find none where a hybrid would, and the hybrids' single points may bind one too weakly. That, or a missed form, would make the correlation energy U too low. So a hole was also relaxed in HSE06 directly, with the metals pushed back from one O near the defect, and the spin set there. It began from r²SCAN's lowest minimum, or from the form with no hole, and r²SCAN's starts may include its result. In \"HSE06, relaxed\", levels and comparisons between sites take the lower of the two forms, unless that hole went over 4.2 Å away. Where it's over 0.1 eV the lower, those comparisons leave out the other methods' values that involve this charge, as a film's means always do. They leave out those values in every method where HSE06's hole didn't stay at the defect, and r²SCAN's lies over 0.2 eV above one that spread or went elsewhere. A hop moves the defect by over 1.5 Å, or changes which anions are bonded to each other. It keeps its charge all the way, and in r²SCAN has a barrier back of at least 0.15 eV. Ways on which the charge leaves for a band weren't aimed at, and don't count. An oxide ion often moves by pushing on the next, so any O within 3 Å of it may make that move. But where the spare's own place moves no more than 1.5 Å, it's called a rearrangement, and isn't ranked among the ion's hops. A peroxide's paths were searched without spin, so a lower one on which its two holes part would be missed. A hop's barrier is r²SCAN's highest saddle over the start, with no zero-point energy or correction for images. Where it has several, those within 0.1 eV of that one were tested too, and some lower ones, as where its prefactor is large. So was every saddle at which a peroxide's bond is over 1.6 Å long, or shared with a third O, as the hybrids raise those. Its rate adds the waiting time over any of them that lengthens the wait by a quarter or more in some method. An untested one may still be the slowest. A rate is along that one way, and counts no time in any minimum but the start. A hop's end may fall further. A single hop may be undone, so these aren't the activation energies of diffusion. Climbing-image nudged elastic bands (NEBs) ran towards the likeliest neighbouring minima. A saddle was sought at each hump, and any that converged was relaxed down both sides, until saddles, or NEBs with no hump, joined the two ends, or a few rounds had run. The lowest hops found are given, with each sort of end in turn. Rates are from harmonic transition-state theory with quantum modes and no thermal expansion, times Skodje and Truhlar's tunnelling factor for a parabolic barrier. A prefactor is one saddle's rate divided by exp(−barrier/kT), so it includes the zero-point energy, which the barrier leaves out. Every method's rate has r²SCAN's prefactor, in which any other mode within 15 cm⁻¹ of zero counts as 15. The modes are the whole cell's, at the lower cutoff. Structures and charges are r²SCAN's. A way that was still unjoined after a few rounds of NEBs was dropped, unless those put it under every joined hop, in which case more were run. In, Ga and Zn count as bonded to O, F or N within 2.65, 2.35 and 2.5 Å, and to Cl within 0.35 more. Two anions are bonded within 2.1 Å, or 2.3 with Cl. A metal's count of O leaves out an added O₂. Its bond to O is broken or made if it passes that length by 0.15 Å on both sides.", "film's_making": "The film is modelled by 8 cubic, periodic and stoichiometric cells of 168 atoms, with no surface and no hydrogen of their own. A learned potential cooled each from a melt, at 30 K/ps from 1,900 to 700 K, at no pressure. Most compositions were cooled more slowly, but those like this one then tend to crystallise. r²SCAN relaxed the cells to zero pressure, though a cube keeps a shear stress of about 1 GPa, and aged them: it put a vacancy (neutral, and +2) or a proton at each O, or a hydride beside each metal atom, relaxed, undid that and relaxed again, and kept any form that was over 0.04 eV lower with no O–O or metal–metal bond. A wider search can still find lower ones. A sputtered or ALD film isn't made so, and its structure may differ.", "known_errors": "At 14 sites of seven such defects in two compositions, r²SCAN's search was repeated with about twice the starts and paths. Two, of F and Cl in an O's place, found lower starts and hadn't ended. Of the others' 14 lowest barriers, eight stayed within 0.05 eV, and six fell, by 3 to 23%, so a lower hop is often missed. Converged again in cells four times as large, in r²SCAN at the lower cutoff, 13 barriers moved by 0.06 eV (root mean square; 4% of their mean), and one of them by about 20%. Another, which moves 26 atoms, didn't converge there. At the same structures, 94 r²SCAN barriers, none of them O₂'s, differed in VASP by 0.05 eV (root mean square; 4% of their mean), and the oxide ion's by 9%. Against the RPA at the same structures, 131 barriers of F, Cl, N₂ and the oxide ion differed by 8% in r²SCAN, 4% in HSE06, 5% in DD-PBE0 and 14% in HISS (root mean squares, over their mean of 1.3 eV). But 31 of a peroxide were on average 5% under the RPA's in r²SCAN, and 28% over it in HSE06, 33% in DD-PBE0 and 55% in HISS. These defects' prefactors weren't tested, and nor was the harmonic approximation.", "lab_check": "We know of no measured barrier or rate that is surely this defect's, so these values are unchecked.", "cell": {"atoms": "In48 Zn24 O96", "side_Å": 12.98, "film's_density_g/cm³": 6.48}, "site": "cell 5, site 156, an O that was chosen at random, apart from its cell's others", "charges": [{"charge": "−2", "start": {"it_is": "an oxide ion", "its_anions": [{"atom": "O", "its_metals_(and_how_many_O_each_has)": "In at 2.14 Å (6 O), In at 2.14 Å (6 O), In at 2.25 Å (5 O), In at 2.40 Å (6 O)", "Bader_charge_e": -1.3}]}, "other_charges'_lowest_forms,_with_electrons_at_the_conduction_edge": {"0": {"away_Å": 5.6, "over_this_start,_with_that_move_but_no_barrier_eV": {"r²SCAN": 1.61, "HSE06": 1.85, "DD-PBE0": 2.42, "HISS": 2.69}}, "−1": {"away_Å": 0.4, "over_this_start,_with_that_move_but_no_barrier_eV": {"HSE06, relaxed": 1.41}}}, "search": "43 relaxations at neighbouring places, 36 NEBs and 30 saddles, some of which may be the same", "hops": [{"hop": "the spare oxide ion moves on", "the_spare's_place_moves,_whichever_O_takes_it,_by_Å": 6.34, "saddles_on_the_way": 1, "film's_change": {"furthest_move": "O by 1.56 Å", "move_over_0.5_Å": "6 O and 3 In", "bonds_broken": "9 In–O and 2 Zn–O", "bonds_made": "8 In–O and 1 Zn–O"}, "saddle": {"its_unstable_mode_moves_most": "O", "moving_O's_metals": "In at 2.10 Å (6 O), In at 2.19 Å (6 O), In at 2.38 Å (6 O)", "atoms_within_3.5_Å_of_the_moving_O_xyz": "O 0.00 0.00 0.00; In 1.58 -0.43 1.31; In -1.24 1.81 -0.10; In -0.47 -0.15 -2.33; O -2.27 -0.31 -1.03; In -2.22 -0.83 1.29; In 0.57 -2.75 -0.36; O 2.38 -1.68 -0.56; O 0.45 -2.47 1.65; O -0.90 1.94 -2.14; O -2.12 1.23 1.81; O 0.68 0.55 3.04; O -0.46 -2.34 -2.09; O 2.95 1.11 0.85; O -0.07 3.10 1.18", "imaginary_wavenumber_cm⁻¹": 68}, "end": {"it_is": "an oxide ion", "its_anions": [{"atom": "O", "its_metals_(and_how_many_O_each_has)": "In at 2.06 Å (5 O), In at 2.13 Å (5 O), In at 2.20 Å (6 O)", "Bader_charge_e": -1.26}]}, "end_over_the_start_eV": {"r²SCAN": 0.76, "HSE06": 0.67, "DD-PBE0": 0.67, "HISS": 0.55, "HSE06, relaxed": 0.66}, "barrier_eV": {"r²SCAN": 0.92, "HSE06": 0.96, "DD-PBE0": 0.95, "HISS": 0.97, "HSE06, relaxed": 0.93}, "barrier's_range_across_methods": {"eV": 0.05, "percent_of_their_mean": 5}, "zero-point_change_eV": -0.01, "rates": {"100 °C": {"prefactor_THz": 100.0, "log10_of_the_rate_per_second": {"r²SCAN": 1.5, "HSE06": 1.0, "DD-PBE0": 1.1, "HISS": 0.9, "HSE06, relaxed": 1.4}, "range_in_decades": 0.7}, "250 °C": {"prefactor_THz": 110.0, "log10_of_the_rate_per_second": {"r²SCAN": 5.1, "HSE06": 4.8, "DD-PBE0": 4.8, "HISS": 4.7, "HSE06, relaxed": 5.0}, "range_in_decades": 0.5}, "400 °C": {"prefactor_THz": 110.0, "log10_of_the_rate_per_second": {"r²SCAN": 7.1, "HSE06": 6.9, "DD-PBE0": 6.9, "HISS": 6.8, "HSE06, relaxed": 7.1}, "range_in_decades": 0.4}}}], "notes": ["While its hops were searched, it settled 0.76 eV under the first search's lowest form, in r²SCAN, and they start from there."]}, {"charge": "0", "start": {"it_is": "a peroxide ion", "bonds": ["O–O at 1.472 Å"], "its_anions": [{"atom": "O", "its_metals_(and_how_many_O_each_has)": "In at 2.17 Å (6 O), In at 2.18 Å (5 O)", "Bader_charge_e": -0.69}, {"atom": "O", "its_metals_(and_how_many_O_each_has)": "In at 2.14 Å (5 O), In at 2.26 Å (5 O)", "Bader_charge_e": -0.72}]}, "other_charges'_lowest_forms,_with_electrons_at_the_conduction_edge": {"−2": {"away_Å": 5.6, "over_this_start,_with_that_move_but_no_barrier_eV": {"r²SCAN": -1.61, "HSE06": -1.85, "DD-PBE0": -2.42, "HISS": -2.69}}}, "search": "36 relaxations at neighbouring places, 21 NEBs and 21 saddles, some of which may be the same", "hops": [{"hop": "the O–O bond passes to another pair of O", "saddles_on_the_way": 2, "film's_change": {"furthest_move": "O by 1.76 Å", "move_over_0.5_Å": "3 O, 1 Zn and 1 In", "bonds_broken": "1 In–O and 1 Zn–O", "bonds_made": "3 In–O and 2 Zn–O"}, "saddle": {"its_unstable_mode_moves_most": "O", "bonds": ["O–O at 2.098 Å", "O–O at 1.904 Å"], "its_anions": [{"atom": "O", "its_metals_(and_how_many_O_each_has)": "Zn at 1.91 Å (4 O), Zn at 2.04 Å (4 O), In at 2.49 Å (6 O)", "Bader_charge_e": -1.05}, {"atom": "O", "its_metals_(and_how_many_O_each_has)": "In at 2.23 Å (7 O), In at 2.24 Å (6 O), In at 2.27 Å (5 O)", "Bader_charge_e": -0.97}, {"atom": "O", "its_metals_(and_how_many_O_each_has)": "In at 2.21 Å (6 O), In at 2.26 Å (6 O), In at 2.40 Å (7 O)", "Bader_charge_e": -0.75}], "moving_O's_metals": "In at 2.21 Å (6 O), In at 2.26 Å (6 O), In at 2.40 Å (7 O)", "atoms_within_3.5_Å_of_the_moving_O_xyz": "O 0.00 0.00 0.00; O -0.15 -1.82 0.55; O 0.99 1.58 -0.96; In -2.18 0.37 -0.05; In 1.40 -1.45 -1.02; In 1.02 -0.67 2.06; Zn -0.12 0.87 -2.51; O 2.73 -0.81 0.51; O 0.15 -1.15 -2.75; O -1.95 1.47 -1.93; O 0.26 1.09 3.06; O -2.81 -1.35 -1.03; O -2.25 2.31 0.78; Zn 0.65 3.32 -0.25; Zn -1.54 -1.98 -2.41", "imaginary_wavenumber_cm⁻¹": 262}, "end": {"it_is": "a peroxide ion", "bonds": ["O–O at 1.475 Å"], "its_anions": [{"atom": "O", "its_metals_(and_how_many_O_each_has)": "Zn at 1.91 Å (4 O), In at 2.35 Å (6 O)", "Bader_charge_e": -0.7}, {"atom": "O", "its_metals_(and_how_many_O_each_has)": "In at 2.27 Å (6 O), In at 2.31 Å (6 O), In at 2.48 Å (7 O)", "Bader_charge_e": -0.72}]}, "end_over_the_start_eV": {"r²SCAN": -0.36, "HSE06": -0.22, "DD-PBE0": -0.22, "HISS": -0.12}, "barrier_eV": {"r²SCAN": 0.47, "HSE06": 1.03, "DD-PBE0": 1.04, "HISS": 1.48}, "barrier's_range_across_methods": {"eV": 1.01, "percent_of_their_mean": 100}, "zero-point_change_eV": -0.07, "rates": {"100 °C": {"prefactor_THz": 85.0, "log10_of_the_rate_per_second": {"r²SCAN": 7.5, "HSE06": 0.0, "DD-PBE0": -0.1, "HISS": -6.0}, "range_in_decades": 13.6}, "250 °C": {"prefactor_THz": 62.0, "log10_of_the_rate_per_second": {"r²SCAN": 9.2, "HSE06": 3.9, "DD-PBE0": 3.8, "HISS": -0.5}, "range_in_decades": 9.7}, "400 °C": {"prefactor_THz": 54.0, "log10_of_the_rate_per_second": {"r²SCAN": 10.2, "HSE06": 6.0, "DD-PBE0": 6.0, "HISS": 2.7}, "range_in_decades": 7.5}}}], "barriers_of_the_other_hops_that_were_found,_in_r²SCAN_at_the_lower_cutoff_eV": [0.87, 1.12, 1.23, 1.53, 1.56, 1.78, 1.9], "notes": ["r²SCAN's search also met a minimum 0.54 eV under the start, with the defect 2.8 Å away and 6 of the atoms moved by over 0.5 Å.", "In r²SCAN, HSE06, DD-PBE0 and HISS, another charge's lowest form lies under the top of every hop that was found, so it may sooner change its charge in a film that has free electrons. Doing so in place may take more.", "At the start, relaxing in HSE06 led to another structure, with a move of 0.7 Å, so that has no value."]}], "note_on_the_runs": "A run of rough relaxations has up to four, with the time of all and the steps of the longest.", "run_times": ["rough r²SCAN relaxations of a search, in our DFT code, 21 runs (169 atoms): 274 to 2,574 s each on 4 vCPUs (AMD EPYC, AMD EPYC 9755, Intel Xeon).", "rough r²SCAN bands, with their saddles and descents, in our DFT code, 57 runs (169 atoms): 148 to 4,017 s each on 4 vCPUs (AMD EPYC, AMD EPYC 9755, Intel Xeon).", "r²SCAN saddle search and single point, in our DFT code, 2 runs (169 atoms): 659 to 1,182 s each on 8 vCPUs (Intel Xeon).", "single points in HSE06, DD-PBE0, HISS, with the search for lower states, in our DFT code, 4 runs (169 atoms): 38 to 40 s each on one H100.", "HSE06 saddle search and single point, in our DFT code, 2 runs (169 atoms): 28 to 31 s each on one H100.", "r²SCAN relaxation and single point, in our DFT code, 2 runs (169 atoms): 284 to 557 s each on 8 vCPUs (AMD EPYC 9755, Intel Xeon).", "HSE06 relaxation and single point, in our DFT code (169 atoms): 23 s on one H100.", "the whole cell's rough r²SCAN force constants, by finite differences, in our DFT code, 4 runs (169 atoms): 13,470 to 19,930 s each on 4 vCPUs (AMD EPYC, Intel Xeon).", "HSE06 relaxation and single point, in our DFT code (169 atoms): 898 s on 16 vCPUs (AMD EPYC 9755)."]}